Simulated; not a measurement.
{"film": "amorphous In–Ga oxide (In:Ga = 3:1)", "defect": "one added F", "series": "Added F atoms in amorphous In–Ga oxide (In:Ga = 3:1), from site to site", "method": "Plane-wave PAW DFT in our DFT code, at the one k-point (¼, ¼, ¼) and at the film's own fixed lattice. r²SCAN found the structures, with the middle of a smooth cutoff at 330 eV in the searches and then at 540 eV. HSE06, DD-PBE0 and HISS are single points at those structures, at 510 eV. DD-PBE0 has 1/ε∞ = 0.255 of exact exchange, by the film's calculated ε∞, and HISS is a double range-separated hybrid. An even number of electrons was relaxed without spin, and then tested for a lower magnetic state in r²SCAN, but not in the hybrids. \"HSE06, relaxed\" is no single point, but has each structure converged again in HSE06. At each charge DFT relaxed starting structures about the site. Where a first round of those gave a form of the wanted sort, with an even number of electrons, a learned potential proposed more. The lowest form of that sort was taken, which needn't be the lowest in the cell. Where hops were searched, it then settled, step by step, into any lower minimum that it reaches with its charge kept, either over less than 0.2 eV or, if that minimum is no hop away, by a way no higher than its lowest hop. The film wasn't annealed about it. Only the ion F⁻ was searched, between the film's atoms or in the place of an O that it pushes out. The first starts lay within about 3.5 Å of the chosen O, and were followed wherever they relaxed to. A hop moves the defect by over 1.5 Å, or changes which anions are bonded to each other. It keeps its charge all the way, and in r²SCAN has a barrier back of at least 0.15 eV. Ways on which the charge leaves for a band weren't aimed at, and don't count. A move of under 2.5 Å counts only if the ion both loses a metal and gains one. Changing places with an O was hardly searched. A hop may only cross the void that it's in, and leaving that can take several times as much, so the lowest doesn't show how mobile it is. A hop's barrier is r²SCAN's highest saddle over the start, with no zero-point energy or correction for images. Where it has several, those within 0.1 eV of that one were tested too, and some lower ones, as where its prefactor is large. Its rate adds the waiting time over any of them that lengthens the wait by a quarter or more in some method. An untested one may still be the slowest. A rate is along that one way, and counts no time in any minimum but the start. A hop's end may fall further. A single hop may be undone, so these aren't the activation energies of diffusion. Climbing-image nudged elastic bands (NEBs) ran towards the likeliest neighbouring minima. A saddle was sought at each hump, and any that converged was relaxed down both sides, until saddles, or NEBs with no hump, joined the two ends, or a few rounds had run. The lowest hops found are given, with each sort of end in turn. Rates are from harmonic transition-state theory with quantum modes and no thermal expansion, times Skodje and Truhlar's tunnelling factor for a parabolic barrier. A prefactor is one saddle's rate divided by exp(−barrier/kT), so it includes the zero-point energy, which the barrier leaves out. Every method's rate has r²SCAN's prefactor, in which any other mode within 15 cm⁻¹ of zero counts as 15. The modes are the whole cell's, at the lower cutoff. Structures and charges are r²SCAN's. A way that was still unjoined after a few rounds of NEBs was dropped, unless those put it under every joined hop, in which case more were run. In, Ga and Zn count as bonded to O, F or N within 2.65, 2.35 and 2.5 Å, and to Cl within 0.35 more. Two anions are bonded within 2.1 Å, or 2.3 with Cl. A metal's count of O leaves out an added O₂. Its bond to O is broken or made if it passes that length by 0.15 Å on both sides.", "film's_making": "The film is modelled by 8 cubic, periodic and stoichiometric cells of 180 atoms, with no surface and no hydrogen of their own. A learned potential cooled each from a melt, at 10 K/ps from 1,900 to 700 K, at no pressure. r²SCAN relaxed the cells to zero pressure, though a cube keeps a shear stress of about 1 GPa, and aged them: it put a vacancy (neutral, and +2) or a proton at each O, or a hydride beside each metal atom, relaxed, undid that and relaxed again, and kept any form that was over 0.04 eV lower with no O–O or metal–metal bond. A wider search can still find lower ones. A sputtered or ALD film isn't made so, and its structure may differ.", "known_errors": "At 14 sites of seven such defects in two compositions, r²SCAN's search was repeated with about twice the starts and paths. Two, of F and Cl in an O's place, found lower starts and hadn't ended. Of the others' 14 lowest barriers, eight stayed within 0.05 eV, and six fell, by 3 to 23%, so a lower hop is often missed. Converged again in cells four times as large, in r²SCAN at the lower cutoff, 13 barriers moved by 0.06 eV (root mean square; 4% of their mean), and one of them by about 20%. Another, which moves 26 atoms, didn't converge there. At the same structures, 94 r²SCAN barriers, none of them O₂'s, differed in VASP by 0.05 eV (root mean square; 4% of their mean), and the oxide ion's by 9%. Against the RPA at the same structures, 131 barriers of F, Cl, N₂ and the oxide ion differed by 8% in r²SCAN, 4% in HSE06, 5% in DD-PBE0 and 14% in HISS (root mean squares, over their mean of 1.3 eV). These defects' prefactors weren't tested, and nor was the harmonic approximation.", "lab_check": "We know of no measured barrier or rate that is surely this defect's, so these values are unchecked.", "cell": {"atoms": "In54 Ga18 O108", "side_Å": 13.25, "film's_density_g/cm³": 6.51}, "site": "cell 8, site 91, an O that was chosen at random, apart from its cell's others", "charges": [{"charge": "−1", "start": {"it_is": "a fluoride ion", "its_anions": [{"atom": "F", "its_metals_(and_how_many_O_each_has)": "Ga at 2.02 Å (4 O), In at 2.39 Å (5 O), In at 2.44 Å (5 O)", "Bader_charge_e": -0.8}]}, "search": "21 relaxations at neighbouring places, 21 NEBs and 22 saddles, some of which may be the same", "hops": [{"hop": "F moves to another place", "found_by": "the search from cell 8, site 176, which reached this same start", "its_move_Å": 1.84, "its_metals": {"kept": "In", "lost": "InGa", "gained": "In"}, "saddles_on_the_way": 2, "film's_change": {"furthest_move": "F by 1.84 Å", "move_over_0.5_Å": "1 F and 1 O", "bonds_broken": "1 In–O", "bonds_made": "1 Ga–O"}, "saddle": {"its_unstable_mode_moves_most": "F", "its_anions": [{"atom": "F", "its_metals_(and_how_many_O_each_has)": "In at 2.08 Å (5 O), In at 2.62 Å (6 O)", "Bader_charge_e": -0.8}], "atoms_within_3.5_Å_of_the_moving_F_xyz": "F 0.00 0.00 0.00; In 1.67 -1.08 -0.60; O 0.19 2.41 0.22; Ga 1.72 1.57 1.13; In -0.01 1.78 -1.92; O 0.57 -2.66 0.18; O 2.57 -0.06 1.04; O 2.02 0.78 -1.75; O -1.91 0.89 -1.90; O -2.70 -0.22 0.93; O 0.91 -1.58 -2.50; In -1.74 -0.16 2.71; Ga -0.94 -3.05 -0.79; O -2.22 -2.04 -1.74", "imaginary_wavenumber_cm⁻¹": 107}, "end": {"it_is": "a fluoride ion", "its_anions": [{"atom": "F", "its_metals_(and_how_many_O_each_has)": "In at 2.09 Å (5 O), In at 2.11 Å (5 O)", "Bader_charge_e": -0.79}]}, "end_over_the_start_eV": {"r²SCAN": 0.02, "HSE06": -0.04, "DD-PBE0": -0.04, "HISS": -0.11, "HSE06, relaxed": -0.02}, "barrier_eV": {"r²SCAN": 0.31, "HSE06": 0.28, "DD-PBE0": 0.28, "HISS": 0.24, "HSE06, relaxed": 0.28}, "barrier's_range_across_methods": {"eV": 0.07, "percent_of_their_mean": 27}, "zero-point_change_eV": 0.02, "other_saddles_that_slow_it": [{"over_r²SCAN's_highest_eV": {"r²SCAN": -0.06, "HSE06": -0.06, "DD-PBE0": -0.06, "HISS": -0.08}, "imaginary_wavenumber_cm⁻¹": 96, "zero-point_change_eV": 0.03, "prefactor_THz": {"100 °C": 0.17, "250 °C": 0.19, "400 °C": 0.2}}], "rates": {"100 °C": {"prefactor_THz": 0.79, "log10_of_the_rate_per_second": {"r²SCAN": 7.5, "HSE06": 7.8, "DD-PBE0": 7.9, "HISS": 8.6, "HSE06, relaxed": 7.8}, "range_in_decades": 1.1}, "250 °C": {"prefactor_THz": 0.87, "log10_of_the_rate_per_second": {"r²SCAN": 8.6, "HSE06": 8.9, "DD-PBE0": 8.9, "HISS": 9.4, "HSE06, relaxed": 8.8}, "range_in_decades": 0.8}, "400 °C": {"prefactor_THz": 0.9, "log10_of_the_rate_per_second": {"r²SCAN": 9.2, "HSE06": 9.4, "DD-PBE0": 9.4, "HISS": 9.8, "HSE06, relaxed": 9.4}, "range_in_decades": 0.6}}, "notes": ["Its rates count the other saddle given too, while the barrier and the prefactor beside them are those of r²SCAN's highest alone. A height over it is from single points at both saddles, as the search left them, with spin tested only at a narrow gap. Relaxed HSE06 takes HSE06's."]}, {"hop": "F moves to another place", "its_move_Å": 2.6, "its_metals": {"kept": "none", "lost": "In2Ga", "gained": "In2"}, "saddles_on_the_way": 1, "film's_change": {"furthest_move": "F by 2.60 Å", "move_over_0.5_Å": "1 F and 2 O", "bonds_broken": "1 In–O", "bonds_made": "1 Ga–O"}, "saddle": {"its_unstable_mode_moves_most": "F", "its_anions": [{"atom": "F", "its_metals_(and_how_many_O_each_has)": "In at 2.19 Å (5 O)", "Bader_charge_e": -0.82}], "atoms_within_3.5_Å_of_the_moving_F_xyz": "F 0.00 0.00 0.00; In 0.40 0.98 1.92; Ga 0.62 1.99 -1.25; O 1.67 0.55 -1.77; O -1.62 -0.10 1.98; O 0.41 2.56 0.48; In 2.70 -0.44 -0.21; In -2.94 0.14 0.43; O 2.51 0.81 1.45; Ga -0.99 -1.91 2.16; O -0.71 -2.01 -2.22; O 2.00 -2.36 0.04; O 0.45 -1.02 2.97; In 0.58 -0.64 -3.10; O -1.01 -3.08 0.72; In 0.34 -3.30 -0.90", "imaginary_wavenumber_cm⁻¹": 118}, "end": {"it_is": "a fluoride ion", "its_anions": [{"atom": "F", "its_metals_(and_how_many_O_each_has)": "In at 2.19 Å (5 O), In at 2.20 Å (4 O)", "Bader_charge_e": -0.81}]}, "end_over_the_start_eV": {"r²SCAN": 0.79, "HSE06": 0.79, "DD-PBE0": 0.78, "HISS": 0.74, "HSE06, relaxed": 0.74}, "barrier_eV": {"r²SCAN": 1.01, "HSE06": 1.06, "DD-PBE0": 1.06, "HISS": 1.13, "HSE06, relaxed": 1.06}, "barrier's_range_across_methods": {"eV": 0.12, "percent_of_their_mean": 12}, "zero-point_change_eV": -0.02, "rates": {"100 °C": {"prefactor_THz": 35.0, "log10_of_the_rate_per_second": {"r²SCAN": -0.1, "HSE06": -0.7, "DD-PBE0": -0.7, "HISS": -1.7, "HSE06, relaxed": -0.8}, "range_in_decades": 1.7}, "250 °C": {"prefactor_THz": 34.0, "log10_of_the_rate_per_second": {"r²SCAN": 3.8, "HSE06": 3.3, "DD-PBE0": 3.4, "HISS": 2.6, "HSE06, relaxed": 3.3}, "range_in_decades": 1.2}, "400 °C": {"prefactor_THz": 33.0, "log10_of_the_rate_per_second": {"r²SCAN": 6.0, "HSE06": 5.6, "DD-PBE0": 5.6, "HISS": 5.1, "HSE06, relaxed": 5.6}, "range_in_decades": 0.9}}}, {"hop": "F moves to another place", "its_move_Å": 5.12, "its_metals": {"kept": "none", "lost": "In2Ga", "gained": "In2"}, "saddles_on_the_way": 2, "film's_change": {"furthest_move": "F by 5.12 Å", "move_over_0.5_Å": "1 F and 1 O", "bonds_broken": "1 In–O"}, "saddle": {"its_unstable_mode_moves_most": "F", "its_anions": [{"atom": "F", "its_metals_(and_how_many_O_each_has)": "In at 2.13 Å (5 O), In at 2.28 Å (4 O)", "Bader_charge_e": -0.8}], "atoms_within_3.5_Å_of_the_moving_F_xyz": "F 0.00 0.00 0.00; In 0.62 0.53 -1.97; In -2.24 -0.36 -0.24; O 1.25 1.39 1.50; O -1.37 -0.33 -2.04; In -0.72 1.92 1.68; O -1.75 -1.74 1.21; O -2.42 1.53 0.53; O 2.55 -0.51 -1.47; Ga 2.75 0.36 1.74; In 2.41 -2.34 -0.35; O -0.27 3.46 0.09", "imaginary_wavenumber_cm⁻¹": 96}, "end": {"it_is": "a fluoride ion", "its_anions": [{"atom": "F", "its_metals_(and_how_many_O_each_has)": "In at 2.17 Å (4 O), In at 2.18 Å (4 O)", "Bader_charge_e": -0.8}]}, "end_over_the_start_eV": {"r²SCAN": 0.47, "HSE06": 0.47, "DD-PBE0": 0.47, "HISS": 0.44, "HSE06, relaxed": 0.48}, "barrier_eV": {"r²SCAN": 1.78, "HSE06": 1.7, "DD-PBE0": 1.7, "HISS": 1.66, "HSE06, relaxed": 1.7}, "barrier's_range_across_methods": {"eV": 0.12, "percent_of_their_mean": 7}, "zero-point_change_eV": 0.05, "rates": {"100 °C": {"prefactor_THz": 0.14, "log10_of_the_rate_per_second": {"r²SCAN": -12.9, "HSE06": -11.8, "DD-PBE0": -11.8, "HISS": -11.3, "HSE06, relaxed": -11.9}, "range_in_decades": 1.6}, "250 °C": {"prefactor_THz": 0.17, "log10_of_the_rate_per_second": {"r²SCAN": -5.9, "HSE06": -5.1, "DD-PBE0": -5.1, "HISS": -4.8, "HSE06, relaxed": -5.2}, "range_in_decades": 1.1}, "400 °C": {"prefactor_THz": 0.19, "log10_of_the_rate_per_second": {"r²SCAN": -2.0, "HSE06": -1.4, "DD-PBE0": -1.4, "HISS": -1.2, "HSE06, relaxed": -1.5}, "range_in_decades": 0.9}}}], "barriers_of_the_other_hops_that_were_found,_in_r²SCAN_at_the_lower_cutoff_eV": [1.82, 2.09, 2.6]}], "note_on_the_runs": "A run of rough relaxations has up to four, with the time of all and the steps of the longest.", "run_times": ["rough r²SCAN relaxations of a search, in our DFT code, 12 runs (181 atoms): 96 to 1,562 s each on 4 vCPUs (AMD EPYC, Intel Xeon).", "rough r²SCAN bands, with their saddles and descents, in our DFT code, 43 runs (181 atoms): 339 to 5,324 s each on 4 vCPUs (AMD EPYC, AMD EPYC 9755, Intel Xeon).", "r²SCAN saddle search and single point, in our DFT code, 4 runs (181 atoms): 340 to 581 s each on 8 vCPUs (AMD EPYC 9755, Intel Xeon).", "single points in HSE06, DD-PBE0, HISS, with the search for lower states, in our DFT code, 8 runs (181 atoms): 40 to 60 s each on one H100.", "HSE06 saddle search and single point, in our DFT code, 4 runs (181 atoms): 31 to 41 s each on one H100.", "r²SCAN relaxation and single point, in our DFT code, 4 runs (181 atoms): 273 to 446 s each on 8 vCPUs (AMD EPYC, AMD EPYC 9755, Intel Xeon).", "HSE06 relaxation and single point, in our DFT code, 4 runs (181 atoms): 24 to 33 s each on one H100.", "the whole cell's rough r²SCAN force constants, by finite differences, in our DFT code, 7 runs (181 atoms): 233 to 277 s each on one H100.", "single points in r²SCAN, HSE06, DD-PBE0, HISS, with the search for lower states, in our DFT code, 2 runs (181 atoms): 44 to 97 s each on one H100."]}